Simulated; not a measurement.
{"material": "R-3c Fe₂O₃(01-12) on Pnma LaFeO₃(110)", "family": "junctions of semiconductors and insulators", "design": {"substrate": "LaFeO3", "film": "Fe2O3", "fit": 1}, "method": "One abrupt interface between two stoichiometric slabs in vacuum, at 0 K, with the film strained to the substrate. Indices are on the axes of each space group's standard setting. Each crystal was relaxed beforehand in r²SCAN+rVV10 in VASP. The learned potential PET-MAD ranked its faces and endings, and with D3 chose the arrangement, and but for magnetic metals and some other magnets set the film's thinning and inner displacements and each slab's far face, which DFT holds as they are. r²SCAN+rVV10 in our DFT code (PAW, 480 eV, dipole correction) relaxed up to 6 Å on each side of the interface, and the same atoms of each slab alone, for up to three pairs of endings. The values are those of the pair with the highest work of separation less the cost of its two cuts, which is the potential's less what the bare slabs gain in DFT. Band edges are those of the unstrained bulk crystals in HSE06, plus any spin–orbit shift from r²SCAN in VASP, lined up by the atoms' potentials in each slab's middle, and followed to the interface along any field there.", "check_against_measurements": {"summary": "The valence offsets were compared with published measurements on 103 pairs, whatever face was measured, and the conduction offsets on 40, many of them derived from measured gaps. They were 0.91 and 0.93 eV off (root mean square). Half of the valence offsets were within 0.38 eV, but 19 missed by over 1 eV, and the worst by 3.9 eV. Sorted afterwards, those with a face that is said to be made neutral by a partly filled plane, or with a warning of a field, did no better than predicting no change, and those with a gap of over 6 eV were about 1.2 eV off. The work and the dipole are unchecked. About a fifth of the library was added after this comparison: most of its magnets, ordered alloys and semimetals, every crystal of over 24 atoms, and those with Pr, Nd or a noble gas.", "properties": {"valence offset": {"bar": "missed, with a mean error in a change of 0.92 eV, against a bar of 0.35 and 1.76 for predicting no change", "least_change_taken_as_resolved": "0.95 eV"}, "conduction offset": {"bar": "missed, with a mean error in a change of 0.70 eV, against a bar of 0.35 and 1.42 for predicting no change", "least_change_taken_as_resolved": "0.95 eV"}}}, "known_limit": "Our DFT code often warns that a k-mesh, which is shifted off Γ, lacks the crystal's symmetry. For 107 bulk crystals with that warning, the HSE06 gaps were within 0.1 eV of VASP's. Its effect on the slabs is untested.", "warnings": ["HSE06 can miss a magnet's gap by over 1 eV. It makes those of iron(III)'s and chromium(III)'s oxides too wide, and those of manganese(II)'s compounds too narrow.", "Only one relative direction of the two magnets' spins was tried.", "Nothing tests how far the two crystals would react in time, or whether this interface could be grown. Other faces, endings or oxygen contents can give very different values."], "caution": "Some of these results are doubtful; see the notes after them.", "substrate": {"formula": "LaFeO3", "space_group": "Pnma", "lattice_lengths_A": [5.544, 7.82, 5.533], "face": "(110)", "cells_in_the_ending": 1, "outer_planes_before_relaxing": "LaO₂, O at 0.4 Å, Fe₂ at 1.2 Å, LaO₃ at 2.2 Å (the cut goes through a plane of La₂O₅, and leaves it partly filled, with LaO₂)", "on_the_relaxed_bare_face": "each element's outermost atom lies at a depth of 0.0 Å for O, 0.0 Å for La and 1.0 Å for Fe", "space_group_note": "The group is that without the spins. The cell was relaxed in a magnetic order of lower symmetry.", "hse06_gap_eV": 3.66, "r2scan_rvv10_gap_without_spin_orbit_coupling_eV": 1.7, "spin_orbit_coupling_included": false, "bare_ionisation_energy_eV": 6.02, "bare_electron_affinity_eV": 2.36}, "film": {"formula": "Fe2O3", "space_group": "R-3c", "lattice_lengths_A": [4.993, 4.993, 13.698], "face": "(01-12)", "cells_in_the_ending": 1, "outer_planes_before_relaxing": "O₂, Fe₂ at 0.4 Å, O₂ at 1.1 Å, Fe₂ at 1.9 Å", "on_the_relaxed_bare_face": "each element's outermost atom lies at a depth of 0.0 Å for O and 0.4 Å for Fe", "space_group_note": "The group is that without the spins. The cell was relaxed in a magnetic order of lower symmetry.", "note": "The lattice lengths are the unstrained crystal's, and the bare levels the strained film's.", "hse06_gap_eV": 3.44, "r2scan_rvv10_gap_without_spin_orbit_coupling_eV": 1.54, "spin_orbit_coupling_included": false, "bare_ionisation_energy_eV": 7.01, "bare_electron_affinity_eV": 3.56}, "fit": "2 cells of Fe₂O₃(01-12) on 1 of LaFeO₃(110), with [01-1-1] along [001], in 53.0 Å² and 200 atoms; the film is strained by +2.5% and −4.0% in the plane and +1.6% along its normal", "values": {"valence_offset_eV": 0.22, "conduction_offset_eV": 0.01, "work_of_separation_J_per_m2": 1.52, "shortest_distance_across_A": 1.91, "interface_dipole_eV": 1.21, "alignment": "between types I and II, as the two conduction edges are nearly level"}, "standard_errors": {"work_of_separation_J_per_m2": 0.04, "interface_dipole_eV": 0.06}, "definitions": {"valence_offset_eV": "The film's valence edge less the substrate's.", "conduction_offset_eV": "The film's conduction edge less the substrate's.", "work_of_separation_J_per_m2": "The energy to part the interface into two relaxed slabs, with the film still strained.", "shortest_distance_across_A": "The shortest distance between an atom of the substrate and one of the film.", "interface_dipole_eV": "How far joining raises the film's levels against the substrate's, from where a common vacuum level puts them.", "standard_errors": "Rough allowances for tied endings, a field in a slab, charge in r²SCAN's bands or a semimetal's gap on the k-mesh. They aren't statistical, and leave out the method's own error."}, "search": ["the learned potential PET-MAD, with D3's dispersion, relaxed 96 placings of 3 pairs of endings, and has a work of separation of 1.88 J/m² for this one", "LaFeO₃ ends, before relaxing and in one cell of its face, in LaO₂, O at 0.4 Å, Fe₂ at 1.2 Å, LaO₃ at 2.2 Å (the cut goes through a plane of La₂O₅, and leaves it partly filled, with LaO₂)", "Fe₂O₃ ends, before relaxing and in one cell of its face, in O₂, Fe₂ at 0.4 Å, O₂ at 1.1 Å, Fe₂ at 1.9 Å", "the potential has no spin, and was given Ga in place of Fe"], "other_endings": ["in the same DFT with LaFeO₃ ending in another arrangement of the same planes, which ranks 0.00 J/m² behind: valence offset +0.23 eV, conduction offset +0.01 eV, dipole +1.33 eV and work of separation 1.59 J/m², with a bare ionisation energy of 5.90 eV for LaFeO₃ and Fe–O nearest across (its joined cell's furthest atom, of O, moved 2.24 Å; less sure, for a rearranged joined cell and the start of a reaction or of mixing)", "in the same DFT with LaFeO₃ ending in LaO₂, O at 0.5 Å, Fe₂ at 1.3 Å, LaO₃ at 2.3 Å (the cut goes through a plane of La₂O₅, and leaves it partly filled, with LaO₂), which ranks 0.22 J/m² behind: valence offset −0.04 eV, conduction offset −0.25 eV, dipole +0.84 eV and work of separation 1.35 J/m², with a bare ionisation energy of 6.12 eV for LaFeO₃ and Fe–O nearest across (its joined cell's furthest atom, of Fe, moved 1.53 Å; less sure, for a rearranged joined cell)", "another pair of endings ties with the first, in this ranking or in the potential's alone, so its values could have come first"], "bonding": "shortest distance across 1.91 Å (Fe–O, the film's atom first); contacts within 1.17 times their covalent radii and 0.7 Å of both atoms' shortest: Fe–O 5.7 per nm² at 1.91–1.99 Å, O–La 7.5 per nm² at 2.37–2.77 Å", "magnetism": ["bulk LaFeO₃ is antiferromagnetic, with 4.0 µB on Fe, which came lowest from 4 collinear starts in VASP's r²SCAN before it was relaxed, by 93 meV for each magnetic atom; longer and non-collinear orders weren't tried, and the real crystal's may differ", "in our DFT code's spheres, which differ from VASP's, its magnetic atoms nearest the interface have 3.4 to 3.6 µB on Fe, against 3.4 to 3.6 µB on Fe at the bare face; inside the slab they have 3.8 µB on Fe", "LaFeO₃'s cells are counted as magnetic ones, and its slab's moments needn't cancel", "LaFeO₃'s edges leave out spin–orbit coupling", "bulk Fe₂O₃ is antiferromagnetic, with 3.9 µB on Fe, which came lowest from 10 collinear starts in VASP's r²SCAN before it was relaxed, by 102 meV for each magnetic atom; longer and non-collinear orders weren't tried, and the real crystal's may differ", "in our DFT code's spheres, which differ from VASP's, its magnetic atoms nearest the interface have 3.6 to 3.7 µB on Fe, against 3.5 µB on Fe at the bare face; inside the slab they have 3.6 to 3.7 µB on Fe", "Fe₂O₃'s cells are counted as magnetic ones, and its slab's moments needn't cancel", "with spins started as in the bulk, the joined cell has 0.0 µB, and its parts 0.0"], "moments_of_the_structures_atoms_bohr_magnetons": [-0.2, -0.17, -0.01, -0.22, -3.39, -3.57, -0.09, -0.0, -0.08, -0.06, 0.05, -0.0, -0.0, -0.08, 3.73, 3.71, 0.01, -0.0, -0.0, -0.01, 0.01, -0.01, 0.0, -0.02, -3.75, -3.76, 0.0, -0.0, 0.01, 0.01, -0.0, 0.0, -0.0, 0.01, 3.78, 3.78, 0.0, -0.0, -0.0, -0.01, 0.0, 0.0, -0.0, -0.01, -3.78, -3.78, -0.01, -0.0, 0.01, -0.0, -0.01, -0.01, 0.0, 0.0, 3.76, 3.79, 0.01, -0.0, -0.02, -0.01, 0.02, 0.01, -0.0, -0.01, -3.72, -3.71, 0.11, 0.0, -0.01, -0.01, 0.07, 0.13, 0.0, 0.1, 3.43, 3.58, 0.26, 0.0, 0.21, 0.04, 0.16, -0.16, 3.54, -3.53, 0.04, -0.03, 3.67, -3.67, 0.07, -0.07, 0.02, -0.02, 3.63, -3.63, 0.01, 0.01, 3.67, -3.66, -0.01, -0.0, -0.01, -0.0, 3.67, -3.66, 0.01, 0.01, 3.67, -3.66, -0.01, 0.0, -0.01, -0.0, 3.67, -3.66, 0.01, 0.01, 3.67, -3.66, -0.01, 0.0, -0.01, -0.0, 3.67, -3.65, 0.01, 0.01, 3.63, -3.64, 0.03, 0.0, -0.0, -0.01, 3.65, -3.67, 0.03, 0.07, 3.68, -3.55, 0.1, -0.14, 0.16, -0.16, 3.54, -3.53, 0.04, -0.03, 3.67, -3.67, 0.07, -0.07, 0.02, -0.02, 3.63, -3.63, 0.01, 0.01, 3.67, -3.66, -0.01, -0.0, -0.01, -0.0, 3.67, -3.66, 0.01, 0.01, 3.67, -3.66, -0.01, 0.0, -0.01, -0.0, 3.67, -3.66, 0.01, 0.01, 3.67, -3.66, -0.02, 0.0, -0.01, 0.0, 3.67, -3.66, -0.0, -0.01, 3.61, -3.65, -0.05, -0.02, 0.02, -0.05, 3.67, -3.6, -0.08, 0.01, 3.63, -3.62, 0.13, -0.11], "structure": {"cell_A": [[5.533, 0.0, 0.0], [0.0, 9.585, 0.0], [0.0, 0.0, 53.76]], "symbols": "O O La O Fe Fe O La O O O O La O Fe Fe O La O O O O La O Fe Fe O La O O O O La O Fe Fe O La O O O O La O Fe Fe O La O O O O La O Fe Fe O La O O O O La O Fe Fe O La O O O O La O Fe Fe O La O O O O Fe Fe O O Fe Fe O O O O Fe Fe O O Fe Fe O O O O Fe Fe O O Fe Fe O O O O Fe Fe O O Fe Fe O O O O Fe Fe O O Fe Fe O O O O Fe Fe O O Fe Fe O O O O Fe Fe O O Fe Fe O O O O Fe Fe O O Fe Fe O O O O Fe Fe O O Fe Fe O O O O Fe Fe O O Fe Fe O O O O Fe Fe O O Fe Fe O O O O Fe Fe O O Fe Fe O O", "substrate_atoms": 80, "positions_from_the_learned_potential_A": [[0.41, 5.01, 7.0], [3.65, 6.92, 7.2], [2.68, 4.85, 7.1], [3.78, 2.69, 7.15], [2.76, 1.72, 8.26], [5.28, 6.37, 8.05], [1.38, 0.6, 8.66], [2.79, 8.09, 9.08], [2.19, 3.29, 9.19], [4.27, 5.21, 9.23], [1.57, 6.03, 9.2], [5.24, 7.93, 9.21], [5.37, 3.13, 9.13], [4.04, 0.96, 9.43], [0.06, 0.04, 10.18], [2.69, 4.83, 10.32], [1.53, 8.72, 11.11], [0.03, 6.52, 11.26], [0.39, 1.68, 11.26], [3.94, 3.67, 11.38], [1.19, 4.4, 11.48], [3.14, 6.41, 11.44], [2.8, 1.53, 11.55], [4.3, 8.96, 11.64], [2.77, 8.02, 12.49], [0.0, 3.22, 12.49], [1.21, 7.07, 13.29], [2.73, 4.91, 13.49], [2.35, 0.07, 13.56], [4.33, 2.06, 13.59], [1.56, 2.78, 13.65], [5.12, 4.77, 13.69], [5.5, 9.51, 13.76], [3.97, 7.36, 13.95], [0.0, 6.41, 14.75], [2.77, 1.62, 14.75], [1.56, 5.46, 15.55], [0.04, 3.31, 15.75], [0.41, 8.05, 15.82], [3.97, 0.46, 15.85], [1.21, 1.18, 15.91], [3.18, 3.17, 15.95], [2.8, 7.91, 16.02], [4.33, 5.76, 16.21], [2.77, 4.81, 17.01], [0.0, 0.02, 17.01], [1.21, 3.86, 17.82], [2.73, 1.71, 18.01], [2.35, 6.45, 18.08], [4.33, 8.44, 18.11], [1.56, 9.16, 18.18], [5.12, 1.57, 18.21], [5.5, 6.31, 18.28], [3.97, 4.16, 18.47], [0.0, 3.21, 19.31], [2.75, 7.98, 19.28], [1.59, 2.28, 20.05], [0.01, 0.13, 20.19], [0.4, 4.87, 20.23], [3.94, 6.84, 20.36], [1.17, 7.58, 20.4], [3.13, 9.54, 20.51], [2.8, 4.67, 20.51], [4.35, 2.5, 20.77], [2.75, 1.64, 21.56], [5.5, 6.32, 21.45], [1.16, 0.71, 22.28], [2.66, 8.15, 22.55], [2.36, 3.23, 22.6], [4.38, 5.08, 22.54], [1.59, 6.01, 22.5], [5.04, 7.91, 22.6], [5.33, 2.98, 23.19], [3.93, 0.86, 23.13], [5.46, 9.53, 23.47], [2.59, 4.8, 23.62], [1.09, 8.9, 24.67], [0.04, 6.52, 24.63], [1.03, 4.4, 24.66], [3.26, 6.13, 24.68], [1.18, 0.85, 46.76], [3.95, 9.53, 46.76], [2.15, 8.92, 46.35], [4.91, 1.46, 46.35], [3.26, 7.33, 45.77], [0.49, 7.84, 45.78], [1.73, 1.64, 44.95], [4.5, 8.74, 44.95], [2.53, 9.54, 44.52], [5.29, 0.84, 44.53], [4.33, 8.03, 43.16], [1.57, 7.13, 43.16], [5.16, 6.37, 42.8], [2.39, 8.8, 42.79], [0.8, 0.13, 42.07], [3.61, 0.66, 42.04], [4.82, 8.8, 41.25], [2.04, 1.58, 41.26], [0.13, 7.12, 40.9], [2.87, 8.04, 40.91], [1.92, 0.85, 39.49], [4.71, 9.53, 39.48], [2.77, 8.76, 39.13], [0.01, 6.4, 39.12], [3.97, 7.32, 38.35], [1.25, 7.85, 38.32], [2.45, 1.61, 37.54], [5.2, 8.77, 37.55], [3.3, 9.52, 37.18], [0.51, 0.85, 37.19], [5.09, 8.04, 35.77], [2.35, 7.13, 35.76], [0.4, 6.36, 35.42], [3.18, 8.79, 35.41], [1.61, 0.13, 34.63], [4.41, 0.66, 34.6], [0.08, 8.8, 33.82], [2.84, 1.58, 33.83], [0.93, 7.12, 33.47], [3.67, 8.04, 33.48], [2.73, 0.85, 32.05], [5.52, 9.53, 32.05], [3.57, 8.76, 31.7], [0.82, 6.4, 31.69], [4.78, 7.32, 30.97], [2.01, 7.84, 30.94], [3.24, 1.59, 30.16], [0.45, 8.78, 30.2], [4.05, 9.51, 29.83], [1.3, 0.86, 29.79], [0.28, 8.04, 28.48], [3.11, 7.08, 28.45], [0.94, 6.29, 28.09], [3.95, 8.73, 28.03], [2.44, 0.09, 27.27], [5.14, 0.63, 27.22], [0.83, 8.83, 26.57], [3.52, 1.68, 26.55], [1.46, 7.07, 26.44], [4.39, 7.94, 26.22], [1.18, 5.65, 46.76], [3.95, 4.73, 46.76], [2.15, 4.13, 46.35], [4.91, 6.25, 46.35], [3.26, 2.54, 45.77], [0.49, 3.05, 45.78], [1.73, 6.44, 44.95], [4.5, 3.94, 44.95], [2.53, 4.75, 44.52], [5.29, 5.63, 44.53], [4.33, 3.24, 43.16], [1.57, 2.34, 43.16], [5.16, 1.58, 42.8], [2.39, 4.01, 42.79], [0.8, 4.93, 42.07], [3.61, 5.45, 42.04], [4.82, 4.01, 41.25], [2.04, 6.38, 41.26], [0.13, 2.33, 40.9], [2.87, 3.25, 40.91], [1.92, 5.65, 39.49], [4.71, 4.73, 39.48], [2.77, 3.97, 39.13], [0.01, 1.6, 39.12], [3.97, 2.53, 38.35], [1.25, 3.05, 38.32], [2.45, 6.4, 37.54], [5.2, 3.98, 37.55], [3.3, 4.73, 37.18], [0.51, 5.64, 37.19], [5.09, 3.25, 35.77], [2.35, 2.34, 35.76], [0.4, 1.57, 35.42], [3.18, 4.0, 35.41], [1.61, 4.93, 34.63], [4.41, 5.45, 34.6], [0.08, 4.01, 33.82], [2.84, 6.38, 33.83], [0.93, 2.33, 33.47], [3.67, 3.25, 33.48], [2.73, 5.65, 32.05], [5.52, 4.73, 32.05], [3.57, 3.97, 31.7], [0.82, 1.6, 31.69], [4.79, 2.52, 30.93], [2.03, 3.05, 30.9], [3.22, 6.43, 30.2], [0.45, 3.93, 30.17], [4.05, 4.75, 29.86], [1.24, 5.61, 29.81], [0.26, 3.23, 28.36], [3.16, 2.36, 28.39], [1.15, 1.56, 28.02], [3.84, 4.09, 28.13], [2.32, 4.84, 27.26], [5.03, 5.3, 27.1], [0.74, 3.77, 26.42], [3.25, 6.44, 26.57], [1.7, 2.19, 26.23], [4.55, 2.9, 25.58]], "relaxed_positions_A": [[0.41, 5.01, 7.0], [3.65, 6.92, 7.2], [2.68, 4.85, 7.1], [3.78, 2.69, 7.15], [2.76, 1.72, 8.26], [5.28, 6.37, 8.05], [1.38, 0.6, 8.66], [2.79, 8.09, 9.08], [2.19, 3.29, 9.19], [4.27, 5.21, 9.23], [1.57, 6.03, 9.2], [5.24, 7.93, 9.21], [5.37, 3.13, 9.13], [4.04, 0.96, 9.43], [0.06, 0.04, 10.18], [2.69, 4.83, 10.32], [1.53, 8.72, 11.11], [0.03, 6.52, 11.26], [0.39, 1.68, 11.26], [3.94, 3.67, 11.38], [1.19, 4.4, 11.48], [3.14, 6.41, 11.44], [2.8, 1.53, 11.55], [4.3, 8.96, 11.64], [2.77, 8.02, 12.49], [0.0, 3.22, 12.49], [1.21, 7.07, 13.29], [2.73, 4.91, 13.49], [2.35, 0.07, 13.56], [4.33, 2.06, 13.59], [1.56, 2.78, 13.65], [5.12, 4.77, 13.69], [5.5, 9.51, 13.76], [3.97, 7.36, 13.95], [0.0, 6.41, 14.75], [2.77, 1.62, 14.75], [1.56, 5.46, 15.55], [0.04, 3.31, 15.75], [0.41, 8.05, 15.82], [3.97, 0.46, 15.85], [1.21, 1.18, 15.91], [3.18, 3.17, 15.95], [2.8, 7.91, 16.02], [4.33, 5.76, 16.21], [2.77, 4.81, 17.01], [0.0, 0.02, 17.01], [1.21, 3.86, 17.82], [2.73, 1.71, 18.01], [2.35, 6.45, 18.08], [4.33, 8.44, 18.11], [1.56, 9.16, 18.18], [5.12, 1.57, 18.21], [5.5, 6.31, 18.28], [3.97, 4.16, 18.47], [0.01, 3.2, 19.31], [2.75, 7.98, 19.29], [1.61, 2.26, 20.05], [0.01, 0.13, 20.19], [0.42, 4.88, 20.25], [3.93, 6.8, 20.37], [1.15, 7.59, 20.42], [3.16, 9.53, 20.54], [2.8, 4.65, 20.5], [4.38, 2.51, 20.8], [2.78, 1.64, 21.6], [5.49, 6.33, 21.46], [1.12, 0.71, 22.3], [2.64, 8.18, 22.57], [2.34, 3.26, 22.56], [4.41, 5.05, 22.6], [1.61, 6.02, 22.53], [5.02, 7.91, 22.64], [5.43, 2.98, 23.15], [3.91, 0.89, 23.15], [5.43, 9.53, 23.52], [2.67, 4.84, 23.63], [1.17, 8.82, 24.63], [0.08, 6.5, 24.65], [1.08, 4.4, 24.65], [3.28, 6.22, 24.7], [1.11, 0.84, 46.88], [3.88, 9.52, 46.88], [2.08, 8.91, 46.46], [4.84, 1.44, 46.47], [3.19, 7.32, 45.89], [0.42, 7.83, 45.89], [1.66, 1.63, 45.07], [4.43, 8.72, 45.07], [2.46, 9.53, 44.64], [5.22, 0.83, 44.65], [4.26, 8.02, 43.27], [1.5, 7.12, 43.27], [5.09, 6.36, 42.91], [2.32, 8.79, 42.9], [0.73, 0.12, 42.18], [3.54, 0.64, 42.15], [4.75, 8.79, 41.37], [1.97, 1.57, 41.38], [0.06, 7.11, 41.02], [2.8, 8.03, 41.02], [1.85, 0.84, 39.6], [4.64, 9.51, 39.59], [2.7, 8.75, 39.25], [-0.06, 6.38, 39.24], [3.9, 7.31, 38.47], [1.18, 7.83, 38.44], [2.38, 1.6, 37.65], [5.14, 8.76, 37.66], [3.23, 9.51, 37.3], [0.44, 0.84, 37.31], [5.02, 8.03, 35.89], [2.28, 7.12, 35.88], [0.33, 6.35, 35.53], [3.11, 8.78, 35.52], [1.54, 0.12, 34.75], [4.34, 0.64, 34.72], [0.02, 8.79, 33.94], [2.77, 1.57, 33.95], [0.86, 7.11, 33.59], [3.6, 8.03, 33.59], [2.66, 0.84, 32.17], [5.45, 9.51, 32.16], [3.5, 8.75, 31.82], [0.75, 6.38, 31.81], [4.73, 7.28, 31.05], [1.97, 7.87, 31.03], [3.21, 1.59, 30.21], [0.43, 8.76, 30.25], [4.03, 9.52, 29.87], [1.27, 0.85, 29.87], [0.3, 8.0, 28.53], [3.12, 7.1, 28.51], [0.94, 6.25, 28.13], [3.93, 8.78, 28.07], [2.4, 0.07, 27.32], [5.13, 0.68, 27.25], [0.82, 8.83, 26.59], [3.55, 1.69, 26.54], [1.51, 7.06, 26.46], [4.46, 7.99, 26.25], [1.11, 5.63, 46.88], [3.88, 4.72, 46.88], [2.08, 4.12, 46.46], [4.84, 6.24, 46.47], [3.19, 2.53, 45.89], [0.42, 3.03, 45.89], [1.66, 6.42, 45.07], [4.43, 3.93, 45.07], [2.46, 4.74, 44.64], [5.22, 5.62, 44.65], [4.26, 3.23, 43.27], [1.5, 2.33, 43.27], [5.09, 1.57, 42.91], [2.32, 4.0, 42.9], [0.73, 4.91, 42.18], [3.54, 5.44, 42.15], [4.75, 4.0, 41.37], [1.97, 6.36, 41.38], [0.06, 2.32, 41.02], [2.8, 3.23, 41.02], [1.85, 5.64, 39.6], [4.64, 4.72, 39.59], [2.7, 3.96, 39.25], [-0.06, 1.59, 39.24], [3.9, 2.52, 38.47], [1.18, 3.04, 38.44], [2.38, 6.39, 37.65], [5.14, 3.97, 37.66], [3.23, 4.72, 37.3], [0.44, 5.63, 37.31], [5.02, 3.24, 35.89], [2.28, 2.32, 35.88], [0.33, 1.56, 35.53], [3.11, 3.99, 35.52], [1.54, 4.91, 34.75], [4.34, 5.44, 34.72], [0.02, 4.0, 33.94], [2.77, 6.36, 33.95], [0.86, 2.32, 33.59], [3.6, 3.23, 33.59], [2.66, 5.64, 32.17], [5.45, 4.72, 32.16], [3.5, 3.96, 31.82], [0.75, 1.59, 31.81], [4.74, 2.49, 31.01], [1.98, 3.07, 30.99], [3.18, 6.42, 30.24], [0.43, 3.92, 30.21], [4.02, 4.74, 29.89], [1.22, 5.61, 29.88], [0.26, 3.22, 28.39], [3.15, 2.34, 28.44], [1.15, 1.55, 28.09], [3.85, 4.09, 28.14], [2.28, 4.8, 27.31], [5.0, 5.36, 27.1], [0.76, 3.73, 26.43], [3.29, 6.46, 26.59], [1.78, 2.2, 26.2], [4.59, 2.92, 25.61]], "largest_force_eV_per_A": 0.043}, "notes_on_the_results": {"warnings": ["LaFeO₃'s bare levels, and so the dipole, are those of its partly filled plane, and may be far from a real surface's. So may the line-up, where the crystals hardly bond."]}, "run_times": ["structure search with the learned potential PET-MAD and D3 (200 atoms): 1,017 s on 16 vCPUs (AMD EPYC).", "r²SCAN+rVV10 potentials and edges of a bulk crystal in our DFT code, 2 runs (10 to 20 atoms): 8 to 11 s each on 16 vCPUs (AMD EPYC).", "HSE06 band edges of a bulk crystal in our DFT code, 2 runs (10 to 20 atoms): 16 to 29 s each on 16 vCPUs (AMD EPYC).", "r²SCAN+rVV10 relaxation of a slab in our DFT code, 3 runs (200 atoms): 1,208 to 2,985 s each on 60 vCPUs (AMD EPYC).", "r²SCAN+rVV10 single point of a slab in our DFT code, 3 runs (200 atoms): 292 to 475 s each on 60 vCPUs (Intel Xeon).", "r²SCAN+rVV10 relaxation of a slab in our DFT code, 4 runs (80 to 120 atoms): 165 to 515 s each on 16 vCPUs (AMD EPYC).", "r²SCAN+rVV10 single point of a slab in our DFT code, 4 runs (80 to 120 atoms): 69 to 111 s each on 16 vCPUs (AMD EPYC, Intel Xeon)."]}